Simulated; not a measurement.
{"material": "Cmcm ZrSi₂(010) on I4₁/a BaAu₂O₄(112)", "family": "metals on semiconductors and insulators", "design": {"substrate": "BaAu2O4", "film": "ZrSi2", "fit": 1}, "method": "One abrupt interface between two stoichiometric slabs in vacuum, at 0 K, with the film strained to the substrate. Indices are on the axes of each space group's standard setting. Each crystal was relaxed beforehand in r²SCAN+rVV10 in VASP. The learned potential PET-MAD ranked its faces and endings, and with D3 chose the arrangement, and but for magnetic metals and some other magnets set the film's thinning and inner displacements and each slab's far face, which DFT holds as they are. r²SCAN+rVV10 in our DFT code (PAW, 480 eV, dipole correction) relaxed up to 6 Å on each side of the interface, and the same atoms of each slab alone, for up to three pairs of endings. The values are those of the pair with the highest work of separation less the cost of its two cuts, which is the potential's less what the bare slabs gain in DFT. That pair's bare substrate is then looked up in a table, made once beforehand, of the slabs that this library's calculations relaxed for the same cut of that face. The lowest in the same cell and on the same k-mesh is taken, unless one on another mesh, or in a smaller cell that tiles this one, is clearly lower. Any with more paired anions is passed over. The table's slab is run as it stands, in this cell and on this k-mesh, and here it's 0.37 J/m² lower than the search's own. So the work of separation, the substrate's bare levels and the dipole are that slab's. The bare film is the search's own, and may not be its lowest. The field that carries the joined cell's band edges to the interface is still fitted with the search's own slab. Band edges are those of the unstrained bulk crystals in HSE06, plus any spin–orbit shift, lined up by the atoms' potentials in each slab's middle, and followed to the interface along any field there. The spin–orbit shifts of BaAu₂O₄ are from r²SCAN in VASP.", "check_against_measurements": {"summary": "The barriers were compared with published measurements on 249 pairs, whatever face was measured and with a pair's two barriers related by its measured gap, and were 0.45 eV off for electrons and 0.53 for holes (root mean square), with the largest misses on wide gaps. Their differences between two substrates under one metal beat predicting none, though for electrons only narrowly without the gaps of over 5 eV, but those between two metals on one substrate didn't: they were 0.44 eV off against 0.38, though 70% of those measured at 0.2 eV or more had the right sign. The works were compared with those of 62 pairs, mostly from liquid drops on ceramics or glass and then raised by 28% (the median by which the solid metals' calculated surface energies exceed their liquids' measured surface tensions), and were 0.76 J/m² too high on average, most of all on nitrides, SiC and diamond, and their differences were worse than predicting none (1.04 against 0.54 J/m²). The dipole is unchecked. Where two metals' barriers were calculated to differ by 0.65 eV or more, the measured difference was typically a third of that, so a ranking of metals is the calculation's, and may not hold in real contacts. The 25 electron barriers that were calculated at 0.6 eV or less, with 1.5 eV or more for holes, were 0.5 eV too low on average. About a fifth of the library was added after this comparison: most of its magnets, ordered alloys and semimetals, every crystal of over 24 atoms, and those with Pr, Nd or a noble gas. Eleven electron barriers with those metals, seven of them Cr's, were then 0.77 eV off, or 0.43 without Cr on BN, which was 2.2 eV too low. Three more were stopped unfinished.", "properties": {"electron barrier": {"bar": "missed, with an error in a change of substrate of 0.63 eV, against a bar of 0.40 and 1.31 for predicting no change", "least_change_taken_as_resolved": "0.65 eV"}, "hole barrier": {"bar": "missed, with an error in a change of substrate of 0.80 eV, against a bar of 0.40 and 1.71 for predicting no change", "least_change_taken_as_resolved": "0.8 eV"}}, "failed": {"a barrier's change between two metals on one substrate": "an error of 0.44 eV, against a bar of 0.40 and 0.38 for predicting no change", "work of separation": "an error in a change of 1.04 J/m², against a bar of 0.45 and 0.54 for predicting no change"}}, "known_limit": "Against measurements of liquid metals on crystals with a gap, this method's works of separation did worse than predicting no change. They are those of ideal, clean faces, and can be many times the measured ones, above all on diamond, SiC and nitrides. Our DFT code often warns that a k-mesh, which is shifted off Γ, lacks the crystal's symmetry. For 107 bulk crystals with that warning, the HSE06 gaps were within 0.1 eV of VASP's. Its effect on the slabs is untested.", "warnings": ["Nothing tests how far the two crystals would react in time, or whether this interface could be grown. Other faces, endings or oxygen contents can give very different values."], "caution": "Some of these results are doubtful; see the notes after them.", "substrate": {"formula": "BaAu2O4", "space_group": "I4_1/a", "lattice_lengths_A": [6.426, 6.426, 10.284], "face": "(112)", "cells_in_the_ending": 1, "outer_planes_before_relaxing": "AuO, O at 0.6 Å, O at 1.0 Å, Ba₂Au₂O₂ at 1.7 Å (the cut goes through a plane of Au₂O₂, and leaves it partly filled, with AuO)", "on_the_relaxed_bare_face": "each element's outermost atom lies at a depth of 0.0 Å for O, 0.6 Å for Au and 1.7 Å for Ba", "hse06_gap_eV": 3.0, "r2scan_rvv10_gap_without_spin_orbit_coupling_eV": 1.83, "spin_orbit_coupling_included": true, "bare_ionisation_energy_eV": 7.0, "bare_electron_affinity_eV": 3.99}, "film": {"formula": "ZrSi2", "space_group": "Cmcm", "lattice_lengths_A": [3.682, 14.811, 3.664], "face": "(010)", "cells_in_the_ending": 1, "outer_planes_before_relaxing": "Zr, Si at 0.8 Å, Si at 2.3 Å", "on_the_relaxed_bare_face": "each element's outermost atom lies at a depth of 0.0 Å for Si and 0.8 Å for Zr", "note": "The lattice lengths are the unstrained crystal's, and the bare levels the strained film's.", "bare_work_function_eV": 3.99}, "fit": "9 cells of ZrSi₂(010) on 2 of BaAu₂O₄(112), with [100] along [1-31], in 124.7 Å² and 276 atoms; the film is strained by +5.0% and −2.1% in the plane and −0.8% along its normal", "values": {"electron_barrier_eV": 1.08, "hole_barrier_eV": 1.93, "work_of_separation_J_per_m2": 4.96, "shortest_distance_across_A": 1.91, "interface_dipole_eV": -1.09}, "standard_errors": {"electron_barrier_eV": 0.06, "hole_barrier_eV": 0.06, "interface_dipole_eV": 0.06}, "definitions": {"electron_barrier_eV": "The substrate's conduction edge less the Fermi level.", "hole_barrier_eV": "The Fermi level less the substrate's valence edge.", "work_of_separation_J_per_m2": "The energy to part the interface into two relaxed slabs, with the film still strained.", "shortest_distance_across_A": "The shortest distance between an atom of the substrate and one of the film.", "interface_dipole_eV": "How far joining raises the film's levels against the substrate's, from where a common vacuum level puts them.", "standard_errors": "Rough allowances for tied endings, a field in a slab, charge in r²SCAN's bands or a semimetal's gap on the k-mesh. They aren't statistical, and leave out the method's own error."}, "search": ["the learned potential PET-MAD, with D3's dispersion, relaxed 48 placings of 3 pairs of endings, and has a work of separation of 5.08 J/m² for this one, against its own bare slabs", "BaAu₂O₄ ends, before relaxing and in one cell of its face, in AuO, O at 0.6 Å, O at 1.0 Å, Ba₂Au₂O₂ at 1.7 Å (the cut goes through a plane of Au₂O₂, and leaves it partly filled, with AuO)", "ZrSi₂ ends, before relaxing and in one cell of its face, in Zr, Si at 0.8 Å, Si at 2.3 Å"], "other_endings": ["with ZrSi₂ ending in Si, Zr at 0.8 Å, Si₂ at 2.9 Å, the search's own cells rank 0.79 J/m² behind in the same DFT, and that pair was taken no further", "with ZrSi₂ ending in Si₂, Zr at 2.1 Å, Si at 2.9 Å, the search's own cells rank 1.23 J/m² behind in the same DFT, and that pair was taken no further"], "bonding": "shortest distance across 1.91 Å (Zr–O, the film's atom first); contacts within 1.17 times their covalent radii and 0.7 Å of both atoms' shortest: Zr–O 12.8 per nm² at 1.91–2.23 Å, Si–Au 1.6 per nm² at 2.33–2.39 Å, Zr–Au 0.8 per nm² at 2.86 Å", "structure": {"cell_A": [[6.862, 9.087, 0.0], [-6.862, 9.087, 0.0], [0.0, 0.0, 48.0]], "symbols": "Au O O O O Ba Ba Au Au O O O O Au Au O O O O Ba Ba Au Au O O O O Au Au O O O O Ba Ba Au Au O O O O Au Au O O O O Ba Ba Au Au O O O O Au Au O O O O Ba Ba Au Au O O O O Au Au O O O O Ba Ba Au Au O O O O Au Au O O O O Ba Ba Au Au O O O O Au Au O O O O Ba Ba Au Au O O O O Au Au O O O O Ba Ba Au Au O O O O Au Au O O O O Ba Ba Au Au O O O O Au Au O O O O Ba Ba Au Au O O O O Au Au O O O O Ba Ba Au Au O O O O Au Si Si Zr Si Si Zr Si Si Zr Si Si Zr Si Si Zr Si Si Zr Si Si Zr Si Si Zr Si Si Zr Si Si Zr Si Si Zr Si Si Zr Si Si Zr Si Si Zr Si Si Zr Si Si Zr Si Si Zr Si Si Zr Si Si Zr Si Si Zr Si Si Zr Si Si Zr Si Si Zr Si Si Zr Si Si Zr Si Si Zr Si Si Zr Si Si Zr Si Si Zr Si Si Zr Si Si Zr Si Si Zr Si Si Zr Si Si Zr Si Si Zr Si Si Zr", "substrate_atoms": 168, "positions_from_the_learned_potential_A": [[1.65, 5.75, 7.33], [-0.69, 11.47, 7.55], [0.05, 6.76, 6.76], [1.97, 8.83, 7.5], [-1.84, 11.16, 8.28], [-4.92, 11.35, 8.28], [-1.36, 13.91, 8.31], [0.18, 8.19, 8.16], [3.59, 8.09, 8.38], [2.95, 4.79, 8.55], [5.4, 7.43, 9.02], [0.33, 0.56, 9.55], [0.76, 3.97, 10.05], [-1.48, 10.31, 10.09], [1.96, 5.58, 10.16], [3.03, 7.26, 10.22], [-3.37, 10.89, 10.57], [-1.74, 13.26, 11.05], [0.97, 6.39, 11.7], [5.16, 6.83, 11.78], [-5.15, 9.1, 11.78], [-3.46, 12.5, 11.77], [-0.04, 12.48, 11.79], [-1.05, 9.47, 11.88], [1.69, 2.66, 12.53], [3.3, 5.09, 12.89], [3.81, 8.54, 13.47], [1.48, 5.68, 13.5], [-1.95, 10.22, 13.5], [-0.85, 11.91, 13.53], [-0.34, 15.36, 14.11], [1.26, 8.7, 14.48], [-2.89, 10.97, 15.11], [1.27, 2.27, 15.2], [-2.16, 13.63, 15.2], [-0.45, 17.04, 15.2], [2.98, 7.95, 15.2], [1.99, 4.93, 15.29], [4.7, 7.2, 15.93], [-0.56, 9.63, 16.3], [-0.04, 13.08, 16.88], [-2.38, 10.22, 16.91], [1.06, 5.68, 16.91], [2.16, 7.36, 16.93], [-4.2, 10.81, 17.51], [-2.59, 13.25, 17.88], [0.12, 6.43, 18.52], [4.28, 6.82, 18.61], [-6.02, 9.09, 18.61], [2.56, 3.41, 18.61], [-0.87, 12.5, 18.61], [-1.86, 9.47, 18.7], [0.85, 2.66, 19.33], [2.45, 5.09, 19.7], [2.96, 8.54, 20.28], [0.63, 5.68, 20.31], [-2.8, 10.22, 20.31], [-1.7, 11.91, 20.34], [-1.19, 15.36, 20.92], [0.42, 8.7, 21.29], [-3.69, 10.96, 21.96], [0.47, 2.27, 21.9], [-2.91, 13.57, 22.09], [5.57, 7.97, 21.97], [2.12, 7.93, 21.97], [1.14, 4.88, 22.11], [3.84, 7.16, 22.62], [-1.35, 9.64, 23.07], [-0.68, 13.04, 23.79], [-3.15, 10.19, 23.73], [0.25, 5.5, 23.76], [1.21, 7.29, 23.67], [-4.94, 10.73, 24.43], [-3.21, 13.53, 24.72], [-0.76, 15.66, 25.35], [3.36, 6.86, 25.14], [-0.43, 1.31, 25.18], [2.1, 3.07, 25.85], [-1.83, 12.63, 25.82], [-2.65, 9.29, 25.45], [-0.75, 3.64, 27.06], [2.06, 4.73, 27.12], [1.47, 7.38, 27.28], [-3.13, 10.3, 27.21], [1.65, 14.83, 7.33], [-0.69, 2.38, 7.55], [0.05, 15.84, 6.76], [-4.9, 8.83, 7.5], [5.02, 11.16, 8.28], [1.94, 11.35, 8.28], [-1.36, 4.83, 8.31], [0.18, 17.27, 8.16], [-3.28, 8.09, 8.38], [2.95, 13.88, 8.55], [-1.46, 7.43, 9.02], [0.33, 9.64, 9.55], [0.76, 13.06, 10.05], [5.38, 10.31, 10.09], [1.96, 14.67, 10.16], [-3.83, 7.26, 10.22], [3.5, 10.89, 10.57], [-1.74, 4.17, 11.05], [0.97, 15.48, 11.7], [-1.7, 6.83, 11.78], [1.71, 9.1, 11.78], [3.4, 12.5, 11.77], [-0.04, 3.4, 11.79], [5.81, 9.47, 11.88], [1.69, 11.74, 12.53], [-3.56, 5.09, 12.89], [-3.05, 8.54, 13.47], [1.48, 14.77, 13.5], [4.91, 10.22, 13.5], [-0.85, 2.82, 13.53], [-0.34, 6.27, 14.11], [-5.6, 8.7, 14.48], [3.98, 10.97, 15.11], [1.27, 11.36, 15.2], [-2.16, 4.54, 15.2], [-0.45, 7.95, 15.2], [-3.88, 7.95, 15.2], [1.99, 14.02, 15.29], [-2.16, 7.2, 15.93], [6.31, 9.63, 16.3], [-0.04, 4.0, 16.88], [4.49, 10.22, 16.91], [1.06, 14.77, 16.91], [-4.71, 7.36, 16.93], [2.67, 10.81, 17.51], [-2.59, 4.16, 17.88], [0.12, 15.52, 18.52], [-2.59, 6.82, 18.61], [0.84, 9.09, 18.61], [2.56, 12.5, 18.61], [-0.87, 3.41, 18.61], [5.0, 9.47, 18.7], [0.85, 11.74, 19.33], [2.45, 14.18, 19.7], [-3.9, 8.54, 20.28], [0.63, 14.77, 20.31], [4.06, 10.22, 20.31], [-1.7, 2.82, 20.34], [-1.19, 6.27, 20.92], [-6.44, 8.7, 21.29], [3.04, 10.98, 21.85], [0.51, 11.41, 21.98], [-2.95, 4.41, 22.12], [-1.29, 7.94, 22.0], [-4.74, 7.98, 22.01], [1.17, 14.11, 22.16], [-3.02, 7.21, 22.75], [5.41, 9.69, 22.97], [-0.77, 3.79, 23.84], [3.65, 9.86, 24.02], [0.18, 14.84, 23.71], [1.16, 16.61, 23.7], [2.42, 9.54, 25.68], [2.86, 13.46, 24.72], [-0.51, 6.17, 25.59], [-3.82, 6.99, 25.27], [-0.07, 8.91, 25.32], [1.28, 12.58, 25.62], [-2.43, 3.96, 25.89], [4.5, 7.77, 27.38], [-0.22, 11.55, 26.64], [1.35, 15.07, 27.14], [-6.37, 8.84, 27.09], [2.95, 11.08, 27.14], [3.79, 10.47, 41.24], [-0.17, 1.95, 41.23], [5.43, 9.55, 39.08], [-1.82, 2.99, 38.35], [4.28, 8.03, 36.8], [3.9, 10.56, 36.02], [2.76, 9.04, 33.91], [5.42, 9.55, 33.89], [-0.29, 1.99, 31.8], [3.9, 10.54, 30.98], [5.43, 9.51, 29.53], [2.84, 8.52, 28.22], [1.51, 7.44, 41.24], [4.41, 8.01, 41.23], [3.14, 6.52, 39.08], [2.76, 9.05, 38.35], [1.99, 5.0, 36.8], [1.62, 7.53, 36.02], [0.47, 6.01, 33.91], [3.14, 6.52, 33.89], [4.26, 8.03, 31.76], [1.54, 7.54, 30.84], [3.17, 6.37, 29.69], [0.26, 5.69, 27.29], [-0.78, 4.42, 41.24], [2.12, 4.98, 41.23], [0.85, 3.49, 39.08], [0.47, 6.02, 38.35], [-0.29, 1.97, 36.8], [-0.67, 4.5, 36.02], [-1.82, 2.98, 33.91], [0.85, 3.49, 33.89], [1.96, 5.0, 31.79], [-0.7, 4.52, 30.97], [0.87, 3.46, 29.56], [-1.73, 3.03, 28.71], [-0.02, 17.54, 41.24], [-3.98, 9.02, 41.23], [-5.25, 7.53, 39.08], [-5.63, 10.06, 38.35], [0.47, 15.1, 36.8], [0.09, 17.63, 36.02], [-1.06, 16.11, 33.91], [-5.25, 7.53, 33.89], [-4.08, 9.06, 31.8], [0.06, 17.64, 31.06], [-5.22, 7.53, 29.67], [-0.41, 16.15, 27.16], [-2.3, 14.51, 41.24], [0.6, 15.07, 41.23], [-0.67, 13.58, 39.08], [-1.05, 16.11, 38.35], [-1.82, 12.07, 36.8], [-2.2, 14.6, 36.02], [-3.34, 13.08, 33.91], [-0.67, 13.58, 33.89], [0.48, 15.09, 31.79], [-2.16, 14.57, 31.15], [-0.77, 13.76, 29.37], [-3.48, 13.08, 28.53], [-4.59, 11.48, 41.24], [-1.69, 12.04, 41.23], [-2.96, 10.56, 39.08], [-3.34, 13.08, 38.35], [-4.11, 9.04, 36.8], [-4.48, 11.57, 36.02], [-5.63, 10.05, 33.91], [-2.96, 10.56, 33.89], [-1.81, 12.07, 31.78], [-4.48, 11.57, 31.08], [-2.97, 10.62, 29.56], [-5.7, 9.93, 28.69], [0.74, 12.49, 41.24], [3.65, 13.05, 41.23], [2.38, 11.57, 39.08], [2.0, 14.09, 38.35], [1.23, 10.05, 36.8], [0.85, 12.58, 36.02], [-0.29, 11.06, 33.91], [2.38, 11.56, 33.89], [3.5, 13.04, 31.76], [0.81, 12.58, 30.87], [2.37, 11.46, 29.4], [-0.34, 11.18, 28.62], [-1.54, 9.46, 41.24], [1.36, 10.03, 41.23], [0.09, 8.54, 39.08], [-0.29, 11.07, 38.35], [-1.06, 7.02, 36.8], [-1.43, 9.55, 36.02], [-2.58, 8.03, 33.91], [0.09, 8.54, 33.89], [1.25, 10.05, 31.75], [-1.38, 9.56, 30.95], [-0.01, 8.49, 29.3], [-2.64, 8.07, 28.96], [-3.83, 6.44, 41.24], [-0.93, 7.0, 41.23], [-2.2, 5.51, 39.08], [-2.58, 8.04, 38.35], [3.52, 13.08, 36.8], [-3.72, 6.52, 36.02], [1.99, 14.09, 33.91], [-2.2, 5.51, 33.89], [-1.05, 7.03, 31.78], [-3.66, 6.49, 31.07], [-2.14, 5.57, 29.36], [1.99, 14.16, 28.74]], "relaxed_positions_A": [[1.65, 5.75, 7.33], [-0.69, 11.47, 7.55], [0.05, 6.76, 6.76], [1.97, 8.83, 7.5], [-1.84, 11.16, 8.28], [-4.92, 11.35, 8.28], [-1.36, 13.91, 8.31], [0.18, 8.19, 8.16], [3.59, 8.09, 8.38], [2.95, 4.79, 8.55], [5.4, 7.43, 9.02], [0.33, 0.56, 9.55], [0.76, 3.97, 10.05], [-1.48, 10.31, 10.09], [1.96, 5.58, 10.16], [3.03, 7.26, 10.22], [-3.37, 10.89, 10.57], [-1.74, 13.26, 11.05], [0.97, 6.39, 11.7], [5.16, 6.83, 11.78], [-5.15, 9.1, 11.78], [-3.46, 12.5, 11.77], [-0.04, 12.48, 11.79], [-1.05, 9.47, 11.88], [1.69, 2.66, 12.53], [3.3, 5.09, 12.89], [3.81, 8.54, 13.47], [1.48, 5.68, 13.5], [-1.95, 10.22, 13.5], [-0.85, 11.91, 13.53], [-0.34, 15.36, 14.11], [1.26, 8.7, 14.48], [-2.89, 10.97, 15.11], [1.27, 2.27, 15.2], [-2.16, 13.63, 15.2], [-0.45, 17.04, 15.2], [2.98, 7.95, 15.2], [1.99, 4.93, 15.29], [4.7, 7.2, 15.93], [-0.56, 9.63, 16.3], [-0.04, 13.08, 16.88], [-2.38, 10.22, 16.91], [1.06, 5.68, 16.91], [2.16, 7.36, 16.93], [-4.2, 10.81, 17.51], [-2.59, 13.25, 17.88], [0.12, 6.43, 18.52], [4.28, 6.82, 18.61], [-6.02, 9.09, 18.61], [2.56, 3.41, 18.61], [-0.87, 12.5, 18.61], [-1.86, 9.47, 18.7], [0.85, 2.66, 19.33], [2.45, 5.09, 19.7], [2.96, 8.54, 20.28], [0.63, 5.68, 20.31], [-2.8, 10.22, 20.31], [-1.7, 11.91, 20.34], [-1.19, 15.36, 20.92], [0.42, 8.7, 21.29], [-3.73, 10.94, 21.96], [0.43, 2.23, 21.98], [-2.94, 13.55, 21.99], [5.59, 7.96, 21.99], [2.13, 7.92, 21.97], [1.11, 4.87, 22.1], [3.86, 7.16, 22.61], [-1.38, 9.65, 23.06], [-0.69, 13.03, 23.73], [-3.2, 10.13, 23.74], [0.22, 5.53, 23.74], [1.29, 7.25, 23.69], [-5.04, 10.58, 24.48], [-3.29, 13.21, 24.61], [-0.65, 15.55, 25.32], [3.52, 6.56, 25.03], [-0.68, 1.14, 25.24], [1.98, 2.94, 25.86], [-1.81, 12.45, 25.68], [-2.6, 9.28, 25.46], [-0.79, 3.76, 27.01], [2.13, 4.68, 27.01], [1.52, 7.38, 27.08], [-3.03, 10.39, 27.2], [1.65, 14.83, 7.33], [-0.69, 2.38, 7.55], [0.05, 15.84, 6.76], [-4.9, 8.83, 7.5], [5.02, 11.16, 8.28], [1.94, 11.35, 8.28], [-1.36, 4.83, 8.31], [0.18, 17.27, 8.16], [-3.28, 8.09, 8.38], [2.95, 13.88, 8.55], [-1.46, 7.43, 9.02], [0.33, 9.64, 9.55], [0.76, 13.06, 10.05], [5.38, 10.31, 10.09], [1.96, 14.67, 10.16], [-3.83, 7.26, 10.22], [3.5, 10.89, 10.57], [-1.74, 4.17, 11.05], [0.97, 15.48, 11.7], [-1.7, 6.83, 11.78], [1.71, 9.1, 11.78], [3.4, 12.5, 11.77], [-0.04, 3.4, 11.79], [5.81, 9.47, 11.88], [1.69, 11.74, 12.53], [-3.56, 5.09, 12.89], [-3.05, 8.54, 13.47], [1.48, 14.77, 13.5], [4.91, 10.22, 13.5], [-0.85, 2.82, 13.53], [-0.34, 6.27, 14.11], [-5.6, 8.7, 14.48], [3.98, 10.97, 15.11], [1.27, 11.36, 15.2], [-2.16, 4.54, 15.2], [-0.45, 7.95, 15.2], [-3.88, 7.95, 15.2], [1.99, 14.02, 15.29], [-2.16, 7.2, 15.93], [6.31, 9.63, 16.3], [-0.04, 4.0, 16.88], [4.49, 10.22, 16.91], [1.06, 14.77, 16.91], [-4.71, 7.36, 16.93], [2.67, 10.81, 17.51], [-2.59, 4.16, 17.88], [0.12, 15.52, 18.52], [-2.59, 6.82, 18.61], [0.84, 9.09, 18.61], [2.56, 12.5, 18.61], [-0.87, 3.41, 18.61], [5.0, 9.47, 18.7], [0.85, 11.74, 19.33], [2.45, 14.18, 19.7], [-3.9, 8.54, 20.28], [0.63, 14.77, 20.31], [4.06, 10.22, 20.31], [-1.7, 2.82, 20.34], [-1.19, 6.27, 20.92], [-6.44, 8.7, 21.29], [3.04, 10.96, 21.92], [0.43, 11.41, 21.93], [-2.98, 4.47, 22.02], [-1.29, 7.94, 21.99], [-4.73, 7.97, 22.0], [1.18, 14.05, 22.1], [-3.01, 7.18, 22.7], [5.46, 9.58, 23.1], [-0.87, 3.87, 23.85], [3.06, 10.15, 23.81], [0.24, 14.78, 23.67], [1.25, 16.52, 23.7], [2.96, 9.42, 25.79], [2.9, 13.36, 24.51], [-0.58, 6.24, 25.53], [-3.66, 6.95, 25.22], [0.07, 9.01, 25.21], [1.31, 12.44, 25.36], [-2.37, 3.91, 25.7], [4.69, 7.68, 27.23], [-0.14, 11.51, 26.56], [1.55, 15.0, 27.07], [-6.3, 8.85, 27.11], [2.85, 11.59, 27.3], [3.8, 10.63, 41.29], [-0.17, 2.1, 41.28], [5.43, 9.7, 39.13], [-1.82, 3.14, 38.4], [4.28, 8.19, 36.85], [3.9, 10.72, 36.07], [2.76, 9.2, 33.96], [5.43, 9.7, 33.94], [-0.3, 2.13, 31.82], [3.92, 10.7, 31.04], [5.32, 9.64, 29.47], [3.03, 8.65, 27.61], [1.51, 7.6, 41.29], [4.41, 8.16, 41.28], [3.14, 6.67, 39.13], [2.76, 9.2, 38.4], [2.0, 5.16, 36.85], [1.62, 7.69, 36.07], [0.47, 6.17, 33.96], [3.14, 6.67, 33.94], [4.26, 8.18, 31.82], [1.54, 7.71, 30.89], [3.09, 6.62, 29.6], [0.36, 5.67, 27.13], [-0.78, 4.57, 41.29], [2.12, 5.13, 41.28], [0.85, 3.64, 39.13], [0.47, 6.17, 38.4], [-0.29, 2.13, 36.85], [-0.67, 4.66, 36.07], [-1.82, 3.14, 33.96], [0.85, 3.64, 33.94], [2.0, 5.17, 31.83], [-0.68, 4.67, 31.04], [0.88, 3.65, 29.58], [-1.68, 3.19, 28.75], [-0.02, 17.7, 41.29], [-3.98, 9.17, 41.28], [-5.25, 7.68, 39.13], [-5.63, 10.21, 38.4], [0.47, 15.26, 36.85], [0.09, 17.78, 36.07], [-1.05, 16.27, 33.96], [-5.25, 7.68, 33.94], [-4.08, 9.22, 31.83], [0.04, 17.78, 30.94], [-5.19, 7.66, 29.65], [-0.22, 16.07, 27.11], [-2.3, 14.67, 41.29], [0.6, 15.23, 41.28], [-0.67, 13.74, 39.13], [-1.05, 16.27, 38.4], [-1.82, 12.23, 36.85], [-2.2, 14.75, 36.07], [-3.34, 13.24, 33.96], [-0.67, 13.74, 33.94], [0.48, 15.26, 31.82], [-2.17, 14.75, 30.96], [-0.72, 13.91, 29.29], [-3.5, 13.26, 28.63], [-4.59, 11.64, 41.29], [-1.69, 12.2, 41.28], [-2.96, 10.71, 39.13], [-3.34, 13.24, 38.4], [-4.1, 9.2, 36.85], [-4.48, 11.72, 36.07], [-5.63, 10.21, 33.96], [-2.96, 10.71, 33.94], [-1.82, 12.24, 31.83], [-4.48, 11.73, 31.07], [-2.96, 10.78, 29.56], [-5.69, 10.05, 28.63], [0.75, 12.65, 41.29], [3.65, 13.21, 41.28], [2.38, 11.72, 39.13], [2.0, 14.25, 38.4], [1.23, 10.21, 36.85], [0.85, 12.73, 36.07], [-0.29, 11.22, 33.96], [2.38, 11.72, 33.94], [3.51, 13.21, 31.86], [0.79, 12.75, 30.91], [2.34, 11.56, 29.57], [-0.33, 11.3, 28.57], [-1.54, 9.62, 41.29], [1.36, 10.18, 41.28], [0.09, 8.69, 39.13], [-0.29, 11.22, 38.4], [-1.05, 7.18, 36.85], [-1.43, 9.71, 36.07], [-2.58, 8.19, 33.96], [0.09, 8.69, 33.94], [1.24, 10.21, 31.82], [-1.38, 9.72, 30.96], [0.05, 8.61, 29.32], [-2.6, 8.21, 29.01], [-3.83, 6.59, 41.29], [-0.93, 7.15, 41.28], [-2.2, 5.66, 39.13], [-2.58, 8.19, 38.4], [3.52, 13.24, 36.85], [-3.72, 6.68, 36.07], [2.0, 14.25, 33.96], [-2.2, 5.66, 33.94], [-1.05, 7.19, 31.83], [-3.66, 6.65, 31.1], [-2.08, 5.72, 29.45], [2.06, 14.28, 28.81]], "largest_force_eV_per_A": 0.046}, "notes_on_the_results": {"warnings": ["The slab of BaAu₂O₄ carries a field, by which its levels are put 0.41 eV lower at the interface than in its middle. The values are less sure for that.", "Alone, the slab of BaAu₂O₄ has states deep in its gap, as a face that isn't fully reconstructed does. Its bare levels, the dipole and the work may therefore be far from a real surface's, and so may the line-up where the crystals hardly bond.", "The joined cell has rearranged, moving an atom of O in BaAu₂O₄ by 2.5 Å and an atom of Zr in ZrSi₂ by 1.8 Å, and another search could end elsewhere.", "The crystals have begun to react or mix, and the values include that. These atoms have lost at least half of their shortest bonds to their own crystal, and are bonded to the other: 6 O of BaAu₂O₄ (from Au to Zr), 2 Au of BaAu₂O₄ (from O to Si) and 3 Zr of ZrSi₂ (from Si to O).", "Alone, the slab of BaAu₂O₄ has rearranged, moving an atom of O by 3.3 Å. Its bare levels are that slab's, and the work is measured against it.", "Alone, the slab of ZrSi₂ has rearranged, moving an atom of Si by 1.4 Å. Its bare levels are that slab's, and the work is measured against it.", "The method joins the film to the table's slab again only where under 0.5 J/m² of work is left, so this joined cell is the search's own, and may not be the lowest. A lower one would have a higher work, and could have another line-up and dipole.", "The comparison with measurements had each search's own bare slabs and joined cell, so it doesn't test a work that is found this way."]}, "run_times": ["structure search with the learned potential PET-MAD and D3 (276 atoms): 957 s on 16 vCPUs (AMD EPYC).", "r²SCAN+rVV10 potentials and edges of a bulk crystal in our DFT code (14 atoms): 7 s on 16 vCPUs (AMD EPYC).", "HSE06 band edges of a bulk crystal in our DFT code (14 atoms): 18 s on 16 vCPUs (Intel Xeon).", "r²SCAN+rVV10 relaxation of a slab in our DFT code, 8 runs (108 to 276 atoms): 75 to 4,034 s each on 16 vCPUs (AMD EPYC, Intel Xeon).", "r²SCAN+rVV10 single point of a slab in our DFT code, 4 runs (168 to 276 atoms): 261 to 969 s each on 60 vCPUs (AMD EPYC, Intel Xeon).", "r²SCAN+rVV10 single point of a slab in our DFT code, 3 runs (108 atoms): 78 to 171 s each on 16 vCPUs (Intel Xeon).", "r²SCAN+rVV10 single point of the table's slab in our DFT code (168 atoms): 198 s on 60 vCPUs (Intel Xeon).", "HSE06 band edges of BaAu₂O₄, at listed points and over the zone, in our DFT code (14 atoms): 23 s on 16 vCPUs (Intel Xeon)."]}